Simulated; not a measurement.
{"formula": "Hf2Mn2Ga", "space_group": "P4/mbm", "property": "orbital make-up of the electronic states", "method": {"name": "r²SCAN, with Löwdin's projections of the states", "program": "our DFT code", "known_error": "In our tests on 61 crystals, our DFT code and VASP agreed within 0.05 eV on a centre and 1 point on a share nine times in ten, but another choice of orbitals often changes a share by 10 to 60% of itself, and typically moves a centre by 0.1 eV, or by 0.3 for an early metal's d and 0.7 for a metal's p."}, "notes": ["Our DFT code projects the states on free atoms' orbitals, made orthogonal by Löwdin's method, and our own script averages over energy, so counts and shares are approximate.", "A shell's centre is the mean energy of the middle 80% of its filled states, over all its element's atoms, and its marks are the means around their 10% and 90% points. Its count includes its share of the bonds, so a formally empty shell has one too.", "Energies are from the Fermi level, and states are counted down to −12 eV, or −17 for Hf 5d, Ga 4s and Ga 4p. A shell may have gaps between its marks, so its centre is a mean and needn't be a level. Weight in a distant band can pull a mark far out, and the centre too.", "Densities of states are of both spins, and are converged to about 5%, except beside narrow peaks and in dips. Those at the Fermi level are averaged over about 0.1 eV, so beside a steep edge they take in its tail.", "The rest of the states lies in shells that aren't named, such as most elements' outer s, or in no orbital, as between the atoms. Most metals' empty p shells aren't projected on, so their neighbours' counts and shares take in part of that weight.", "These states are calculated without spin–orbit coupling, which would split Hf 5d.", "The remaining notes are on the crystal's structure and ground state.", "r²SCAN can give a metal moments that are too large, or that the real one lacks, and can choose the wrong order.", "r²SCAN's large moments on Mn made several metals' volumes over 5% too large in our tests."], "structure": {"cell": {"a": 6.827, "c": 3.689}, "sites": [["Hf", "4g", 0.17, 0.67, 0], ["Mn", "4h", 0.3697, 0.8697, 0.5], ["Ga", "2b", 0, 0, 0.5]], "relaxed_in": "r²SCAN", "starting_structure": "a guess, made by putting other elements into a known structure and scaling its cell"}, "values": {"filled_shells": {"Hf 5d": {"electrons_per_atom": 3.1, "centre_eV": -2.2, "lower_mark_eV": -4.8, "upper_mark_eV": -0.5}, "Mn 3d": {"electrons_per_atom": 5.7, "centre_eV": -2.52, "lower_mark_eV": -3.9, "upper_mark_eV": -0.8}, "Ga 4s": {"electrons_per_atom": 1.2, "centre_eV": -6.96, "lower_mark_eV": -8.4, "upper_mark_eV": -3.4}, "Ga 4p": {"electrons_per_atom": 2.6, "centre_eV": -2.86, "lower_mark_eV": -5.4, "upper_mark_eV": -0.7}}, "states_at_the_fermi_level_per_eV_per_atom": 0.61, "mean_states_per_eV_per_atom_in_ranges_from_the_fermi_level": {"−1.5 to 0 eV": 0.81, "−0.3 to 0 eV": 0.58, "0 to 0.3 eV": 0.73, "0 to 1.5 eV": 0.74}, "shares_at_the_fermi_level_percent": {"Hf 5d": 45, "Mn 3d": 30, "Ga 4p": 10, "Ga 4s": 1, "the rest": 14}, "states_at_the_fermi_level_per_eV_per_atom_of_its_element": {"Hf 5d": 0.69, "Mn 3d": 0.46, "Ga 4s": 0.025, "Ga 4p": 0.29}}, "ground_state": {"method": "r²SCAN", "program": "our DFT code", "energy_above_hull_meV_per_atom": 184, "magnetic_order": "ferromagnetic"}, "notes_on_the_results": {"notes": ["Within 1.5 eV of the Fermi level the density of states, per eV and atom and averaged over about 0.1 eV, is highest (1.18) at +1.45 eV. Within 1.5 eV of the Fermi level it is lowest (0.48) at +0.60 eV."]}, "run_times": {"this_property": ["Our DFT code, r²SCAN single point with density of states (10 atoms, 250 k-points, 1,800-point k-mesh for the density of states, spin-polarised): 37 s on 16 vCPUs (AMD EPYC)."]}}